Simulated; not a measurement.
{"material": "Pm-3n Nb₃Te(110) on R-3m RbErO₂(10-14)", "family": "metals on semiconductors and insulators", "design": {"substrate": "RbErO2", "film": "Nb3Te", "fit": 1}, "method": "One abrupt interface between two stoichiometric slabs in vacuum, at 0 K, with the film strained to the substrate. Indices are on the axes of each space group's standard setting. Each crystal was relaxed beforehand in r²SCAN+rVV10 in VASP. The learned potential PET-MAD ranked its faces and endings, and with D3 chose the arrangement, and but for magnetic metals and some other magnets set the film's thinning and inner displacements and each slab's far face, which DFT holds as they are. r²SCAN+rVV10 in our DFT code (PAW, 480 eV, dipole correction) relaxed up to 6 Å on each side of the interface, and the same atoms of each slab alone, for up to three pairs of endings. The values are those of the pair with the highest work of separation less the cost of its two cuts, which is the potential's less what the bare slabs gain in DFT. Band edges are those of the unstrained bulk crystals in HSE06, plus any spin–orbit shift from r²SCAN in VASP, lined up by the atoms' potentials in each slab's middle, and followed to the interface along any field there.", "check_against_measurements": {"summary": "The barriers were compared with published measurements on 249 pairs, whatever face was measured and with a pair's two barriers related by its measured gap, and were 0.45 eV off for electrons and 0.53 for holes (root mean square), with the largest misses on wide gaps. Their differences between two substrates under one metal beat predicting none, though for electrons only narrowly without the gaps of over 5 eV, but those between two metals on one substrate didn't: they were 0.44 eV off against 0.38, though 70% of those measured at 0.2 eV or more had the right sign. The works were compared with those of 62 pairs, mostly from liquid drops on ceramics or glass and then raised by 28% (the median by which the solid metals' calculated surface energies exceed their liquids' measured surface tensions), and were 0.76 J/m² too high on average, most of all on nitrides, SiC and diamond, and their differences were worse than predicting none (1.04 against 0.54 J/m²). The dipole is unchecked. Where two metals' barriers were calculated to differ by 0.65 eV or more, the measured difference was typically a third of that, so a ranking of metals is the calculation's, and may not hold in real contacts. The 25 electron barriers that were calculated at 0.6 eV or less, with 1.5 eV or more for holes, were 0.5 eV too low on average. About a fifth of the library was added after this comparison: most of its magnets, ordered alloys and semimetals, every crystal of over 24 atoms, and those with Pr, Nd or a noble gas. Eleven electron barriers with those metals, seven of them Cr's, were then 0.77 eV off, or 0.43 without Cr on BN, which was 2.2 eV too low. Three more were stopped unfinished.", "properties": {"electron barrier": {"bar": "missed, with an error in a change of substrate of 0.63 eV, against a bar of 0.40 and 1.31 for predicting no change", "least_change_taken_as_resolved": "0.65 eV"}, "hole barrier": {"bar": "missed, with an error in a change of substrate of 0.80 eV, against a bar of 0.40 and 1.71 for predicting no change", "least_change_taken_as_resolved": "0.8 eV"}}, "failed": {"a barrier's change between two metals on one substrate": "an error of 0.44 eV, against a bar of 0.40 and 0.38 for predicting no change", "work of separation": "an error in a change of 1.04 J/m², against a bar of 0.45 and 0.54 for predicting no change"}}, "known_limit": "Against measurements of liquid metals on crystals with a gap, this method's works of separation did worse than predicting no change. They are those of ideal, clean faces, and can be many times the measured ones, above all on diamond, SiC and nitrides. Where our DFT code holds a lanthanide's 4f shell in the core, it uses pslibrary's PAW files with an added f projector. That projector was set by agreement with VASP, so a repeat in VASP isn't wholly independent.", "warnings": ["The 4f electrons of Er are held in the core, as for a trivalent atom, by pslibrary's PAW files with an added f projector that was set by agreement with VASP.", "Nothing tests how far the two crystals would react in time, or whether this interface could be grown. Other faces, endings or oxygen contents can give very different values."], "caution": "Some of these results are doubtful; see the notes after them.", "substrate": {"formula": "RbErO2", "space_group": "R-3m", "lattice_lengths_A": [3.425, 3.425, 19.4], "face": "(10-14)", "cells_in_the_ending": 1, "outer_planes_before_relaxing": "RbErO, O at 0.5 Å, RbErO at 2.7 Å", "on_the_relaxed_bare_face": "each element's outermost atom lies at a depth of 0.0 Å for Rb, 0.3 Å for O and 0.5 Å for Er", "hse06_gap_eV": 5.09, "r2scan_rvv10_gap_without_spin_orbit_coupling_eV": 4.09, "spin_orbit_coupling_included": true, "bare_ionisation_energy_eV": 4.7, "bare_electron_affinity_eV": -0.39}, "film": {"formula": "Nb3Te", "space_group": "Pm-3n", "lattice_lengths_A": [5.254, 5.254, 5.254], "face": "(110)", "cells_in_the_ending": 1, "outer_planes_before_relaxing": "Nb₂, Nb₂ at 0.9 Å, Nb₂ at 1.9 Å, Te₂ at 2.8 Å", "on_the_relaxed_bare_face": "each element's outermost atom lies at a depth of 0.0 Å for Nb and 2.7 Å for Te", "note": "The lattice lengths are the unstrained crystal's, and the bare levels the strained film's.", "bare_work_function_eV": 3.59}, "fit": "2 cells of Nb₃Te(110) on 3 of RbErO₂(10-14), with [1-10] along [20-2-1], in 77.9 Å² and 160 atoms; the film is strained by +2.0% and −2.2% in the plane and +0.0% along its normal", "values": {"electron_barrier_eV": 0.47, "hole_barrier_eV": 4.62, "work_of_separation_J_per_m2": 1.5, "shortest_distance_across_A": 2.05, "interface_dipole_eV": 3.5}, "standard_errors": {"electron_barrier_eV": 0.1, "hole_barrier_eV": 0.1, "interface_dipole_eV": 0.1}, "definitions": {"electron_barrier_eV": "The substrate's conduction edge less the Fermi level.", "hole_barrier_eV": "The Fermi level less the substrate's valence edge.", "work_of_separation_J_per_m2": "The energy to part the interface into two relaxed slabs, with the film still strained.", "shortest_distance_across_A": "The shortest distance between an atom of the substrate and one of the film.", "interface_dipole_eV": "How far joining raises the film's levels against the substrate's, from where a common vacuum level puts them.", "standard_errors": "Rough allowances for tied endings, a field in a slab, charge in r²SCAN's bands or a semimetal's gap on the k-mesh. They aren't statistical, and leave out the method's own error."}, "search": ["the learned potential PET-MAD, with D3's dispersion, relaxed 32 placings of 3 pairs of endings, and has a work of separation of 1.63 J/m² for this one", "RbErO₂ ends, before relaxing and in one cell of its face, in RbErO, O at 0.5 Å, RbErO at 2.7 Å", "Nb₃Te ends, before relaxing and in one cell of its face, in Nb₂, Nb₂ at 0.9 Å, Nb₂ at 1.9 Å, Te₂ at 2.8 Å", "the potential has no spin, and was given Y in place of Er"], "other_endings": ["in the same DFT with Nb₃Te ending in Te, Nb₂ at 0.9 Å, Nb₂ at 1.9 Å, Nb₂ at 2.8 Å (the cut goes through a plane of Te₂, and leaves it partly filled, with Te), which ranks 0.62 J/m² behind: electron barrier 1.58 eV, hole barrier 3.51 eV, dipole +2.75 eV and work of separation 0.90 J/m², with a bare work function of 3.94 eV for Nb₃Te and Nb–O nearest across (its joined cell's furthest atom, of O, moved 0.83 Å)", "in the same DFT with Nb₃Te ending in Te₂, Nb₂ at 0.9 Å, Nb₂ at 1.9 Å, Nb₂ at 2.8 Å, which ranks 1.13 J/m² behind: electron barrier 3.50 eV, hole barrier 1.59 eV, dipole +0.93 eV and work of separation 0.39 J/m², with a bare work function of 4.04 eV for Nb₃Te and Te–O nearest across (its joined cell's furthest atom, of Rb, moved 0.43 Å)"], "bonding": "shortest distance across 2.05 Å (Nb–O, the film's atom first); contacts within 1.17 times their covalent radii and 0.7 Å of both atoms' shortest: Nb–O 5.1 per nm² at 2.05–2.26 Å, Nb–Rb 6.4 per nm² at 3.41–3.93 Å", "structure": {"cell_A": [[0.0, 7.58, 0.0], [-10.274, 0.0, 0.0], [0.0, 0.0, 48.0]], "symbols": "O Rb Er O O Rb Er O O Rb Er O O Rb Er O O Rb Er O O Rb Er O O Rb Er O O Rb Er O O Rb Er O O Rb Er O O Rb Er O O Rb Er O O Rb Er O O Rb Er O O Rb Er O O Rb Er O O Rb Er O O Rb Er O O Rb Er O O Rb Er O O Rb Er O O Rb Er O O Rb Er O O Rb Er O Te Te Nb Nb Nb Nb Nb Nb Te Te Nb Nb Nb Nb Nb Nb Te Te Nb Nb Nb Nb Nb Nb Te Te Nb Nb Nb Nb Nb Nb Te Te Nb Nb Nb Nb Nb Nb Te Te Nb Nb Nb Nb Nb Nb Te Te Nb Nb Nb Nb Nb Nb Te Te Nb Nb Nb Nb Nb Nb", "substrate_atoms": 96, "positions_from_the_learned_potential_A": [[-6.85, 6.59, 6.93], [-5.13, 4.24, 6.63], [-5.14, 0.4, 7.2], [-3.43, 1.97, 7.31], [-5.14, 0.58, 9.38], [-6.85, 5.8, 9.59], [-6.85, 2.12, 9.59], [-5.14, 3.58, 9.88], [-6.85, 2.15, 11.94], [-5.14, 7.42, 12.19], [-5.14, 3.63, 12.19], [-3.42, 5.11, 12.45], [-5.14, 3.7, 14.47], [-6.85, 1.39, 14.72], [-6.85, 5.18, 14.72], [-5.14, 6.66, 14.98], [-6.85, 5.25, 17.0], [-5.14, 2.94, 17.25], [-5.14, 6.73, 17.25], [-3.42, 0.63, 17.51], [-5.14, 6.8, 19.53], [-6.85, 4.49, 19.78], [-6.85, 0.7, 19.78], [-5.14, 2.18, 20.04], [-6.86, 0.8, 22.16], [-5.12, 6.16, 22.44], [-5.14, 2.29, 22.37], [-3.37, 3.77, 22.6], [-5.14, 2.53, 24.54], [-6.79, 0.09, 25.22], [-6.79, 3.92, 25.0], [-5.09, 5.34, 25.49], [-3.43, 6.59, 6.93], [-1.7, 4.24, 6.63], [-1.71, 0.4, 7.2], [-0.0, 1.97, 7.31], [-1.71, 0.58, 9.38], [-3.42, 5.8, 9.59], [-3.43, 2.12, 9.59], [-1.71, 3.58, 9.88], [-3.42, 2.15, 11.94], [-1.71, 7.42, 12.19], [-1.71, 3.63, 12.19], [-0.0, 5.11, 12.45], [-1.71, 3.7, 14.47], [-3.42, 1.39, 14.72], [-3.42, 5.18, 14.72], [-1.71, 6.66, 14.98], [-3.42, 5.25, 17.0], [-1.71, 2.94, 17.25], [-1.71, 6.73, 17.25], [-0.0, 0.63, 17.51], [-1.71, 6.8, 19.53], [-3.42, 4.49, 19.78], [-3.42, 0.7, 19.78], [-1.71, 2.18, 20.04], [-3.4, 0.81, 22.15], [-1.7, 6.11, 22.28], [-1.72, 2.27, 22.22], [-10.25, 3.62, 22.83], [-1.83, 2.52, 25.47], [-3.45, 0.19, 25.17], [-3.4, 4.0, 24.87], [-1.69, 5.34, 24.73], [-0.0, 6.59, 6.93], [-8.55, 4.24, 6.63], [-8.56, 0.4, 7.2], [-6.85, 1.97, 7.31], [-8.56, 0.58, 9.38], [-10.27, 5.8, 9.59], [-0.0, 2.12, 9.59], [-8.56, 3.58, 9.88], [-10.27, 2.15, 11.94], [-8.56, 7.42, 12.19], [-8.56, 3.63, 12.19], [-6.85, 5.11, 12.45], [-8.56, 3.7, 14.47], [-10.27, 1.39, 14.72], [-10.27, 5.18, 14.72], [-8.56, 6.66, 14.98], [-10.27, 5.25, 17.0], [-8.56, 2.94, 17.25], [-8.56, 6.73, 17.25], [-6.85, 0.63, 17.51], [-8.56, 6.8, 19.53], [-10.27, 4.49, 19.78], [-10.27, 0.7, 19.78], [-8.56, 2.18, 20.04], [-10.27, 0.8, 22.13], [-8.63, 6.12, 22.55], [-8.55, 2.25, 22.28], [-6.96, 3.82, 22.73], [-8.43, 2.44, 25.39], [-0.13, 0.21, 25.21], [-0.1, 3.93, 25.05], [-8.67, 5.39, 25.46], [-9.86, 2.08, 41.37], [-2.15, 5.85, 41.37], [-2.15, 1.19, 40.38], [-9.86, 6.74, 40.38], [-0.87, 3.96, 39.46], [-3.43, 3.96, 39.46], [-2.15, 6.86, 38.61], [-9.86, 1.07, 38.61], [-9.86, 5.86, 37.65], [-2.15, 2.06, 37.64], [-2.15, 4.9, 36.75], [-9.86, 3.03, 36.75], [-0.87, 0.17, 35.81], [-3.44, 0.17, 35.81], [-2.15, 3.02, 34.88], [-9.86, 4.9, 34.88], [-9.86, 2.07, 33.95], [-2.15, 5.86, 33.95], [-2.15, 1.11, 33.02], [-9.86, 6.81, 33.02], [-0.87, 3.97, 32.12], [-3.43, 3.96, 32.11], [-2.15, 6.78, 31.16], [-9.86, 1.13, 31.19], [-9.87, 5.74, 30.26], [-2.15, 2.14, 30.31], [-2.21, 4.85, 29.08], [-9.92, 3.08, 29.08], [-0.89, 0.17, 28.63], [-3.44, 0.17, 28.61], [-2.03, 2.53, 27.5], [-9.2, 5.42, 27.42], [-4.72, 2.08, 41.37], [-7.29, 5.85, 41.37], [-7.29, 1.19, 40.38], [-4.72, 6.74, 40.38], [-6.0, 3.96, 39.46], [-8.57, 3.96, 39.46], [-7.29, 6.86, 38.61], [-4.72, 1.07, 38.61], [-4.72, 5.86, 37.65], [-7.29, 2.06, 37.64], [-7.29, 4.9, 36.75], [-4.72, 3.03, 36.75], [-6.0, 0.17, 35.81], [-8.57, 0.17, 35.81], [-7.29, 3.02, 34.88], [-4.72, 4.9, 34.88], [-4.72, 2.07, 33.95], [-7.29, 5.86, 33.95], [-7.29, 1.11, 33.02], [-4.72, 6.81, 33.02], [-6.0, 3.96, 32.13], [-8.57, 3.96, 32.12], [-7.28, 6.8, 31.2], [-4.72, 1.14, 31.15], [-4.71, 5.78, 30.31], [-7.28, 2.18, 30.26], [-7.21, 4.84, 29.11], [-4.66, 3.07, 29.08], [-5.99, 0.17, 28.63], [-8.58, 0.18, 28.71], [-7.92, 2.47, 27.4], [-4.87, 5.36, 27.51]], "relaxed_positions_A": [[-6.85, 6.59, 6.93], [-5.13, 4.24, 6.63], [-5.14, 0.4, 7.2], [-3.43, 1.97, 7.31], [-5.14, 0.58, 9.38], [-6.85, 5.8, 9.59], [-6.85, 2.12, 9.59], [-5.14, 3.58, 9.88], [-6.85, 2.15, 11.94], [-5.14, 7.42, 12.19], [-5.14, 3.63, 12.19], [-3.42, 5.11, 12.45], [-5.14, 3.7, 14.47], [-6.85, 1.39, 14.72], [-6.85, 5.18, 14.72], [-5.14, 6.66, 14.98], [-6.85, 5.25, 17.0], [-5.14, 2.94, 17.25], [-5.14, 6.73, 17.25], [-3.42, 0.63, 17.51], [-5.14, 6.8, 19.53], [-6.85, 4.49, 19.78], [-6.85, 0.7, 19.78], [-5.14, 2.18, 20.04], [-6.86, 0.77, 22.06], [-5.12, 6.12, 22.4], [-5.14, 2.25, 22.31], [-3.39, 3.69, 22.52], [-5.14, 2.44, 24.43], [-6.78, 0.05, 25.04], [-6.79, 3.81, 24.86], [-5.1, 5.23, 25.29], [-3.43, 6.59, 6.93], [-1.7, 4.24, 6.63], [-1.71, 0.4, 7.2], [-0.0, 1.97, 7.31], [-1.71, 0.58, 9.38], [-3.42, 5.8, 9.59], [-3.43, 2.12, 9.59], [-1.71, 3.58, 9.88], [-3.42, 2.15, 11.94], [-1.71, 7.42, 12.19], [-1.71, 3.63, 12.19], [0.0, 5.11, 12.45], [-1.71, 3.7, 14.47], [-3.42, 1.39, 14.72], [-3.42, 5.18, 14.72], [-1.71, 6.66, 14.98], [-3.42, 5.25, 17.0], [-1.71, 2.94, 17.25], [-1.71, 6.73, 17.25], [0.0, 0.63, 17.51], [-1.71, 6.8, 19.53], [-3.42, 4.49, 19.78], [-3.42, 0.7, 19.78], [-1.71, 2.18, 20.04], [-3.41, 0.79, 22.05], [-1.7, 6.06, 22.22], [-1.72, 2.23, 22.21], [-10.27, 3.61, 22.66], [-1.8, 2.44, 25.19], [-3.44, 0.11, 25.06], [-3.41, 3.9, 24.76], [-1.72, 5.24, 24.6], [-0.0, 6.59, 6.93], [-8.55, 4.24, 6.63], [-8.56, 0.4, 7.2], [-6.85, 1.97, 7.31], [-8.56, 0.58, 9.38], [-10.27, 5.8, 9.59], [-0.0, 2.12, 9.59], [-8.56, 3.58, 9.88], [-10.27, 2.15, 11.94], [-8.56, 7.42, 12.19], [-8.56, 3.63, 12.19], [-6.85, 5.11, 12.45], [-8.56, 3.7, 14.47], [-10.27, 1.39, 14.72], [-10.27, 5.18, 14.72], [-8.56, 6.66, 14.98], [-10.27, 5.25, 17.0], [-8.56, 2.94, 17.25], [-8.56, 6.73, 17.25], [-6.85, 0.63, 17.51], [-8.56, 6.8, 19.53], [-10.27, 4.49, 19.78], [-10.27, 0.7, 19.78], [-8.56, 2.18, 20.04], [-10.28, 0.79, 22.06], [-8.61, 6.08, 22.46], [-8.55, 2.22, 22.33], [-6.92, 3.76, 22.62], [-8.5, 2.37, 24.94], [-0.13, 0.11, 25.03], [-0.11, 3.87, 24.85], [-8.64, 5.28, 25.22], [-9.84, 2.0, 41.21], [-2.14, 5.77, 41.2], [-2.13, 1.11, 40.22], [-9.84, 6.67, 40.22], [-0.85, 3.89, 39.29], [-3.42, 3.89, 39.29], [-2.13, 6.78, 38.45], [-9.84, 1.0, 38.45], [-9.84, 5.79, 37.48], [-2.14, 1.99, 37.48], [-2.13, 4.82, 36.58], [-9.84, 2.95, 36.58], [-0.85, 0.1, 35.65], [-3.42, 0.1, 35.65], [-2.13, 2.95, 34.72], [-9.84, 4.82, 34.72], [-9.84, 1.99, 33.79], [-2.13, 5.78, 33.79], [-2.13, 1.03, 32.86], [-9.84, 6.74, 32.86], [-0.85, 3.9, 31.93], [-3.42, 3.89, 31.94], [-2.13, 6.7, 30.98], [-9.85, 1.04, 31.01], [-9.83, 5.68, 30.06], [-2.14, 2.05, 30.13], [-2.22, 4.78, 28.87], [-9.93, 3.03, 28.9], [-0.87, 0.11, 28.45], [-3.41, 0.08, 28.46], [-2.0, 2.48, 27.31], [-9.13, 5.31, 27.21], [-4.7, 2.0, 41.21], [-7.28, 5.77, 41.2], [-7.27, 1.11, 40.22], [-4.71, 6.67, 40.22], [-5.99, 3.89, 39.29], [-8.55, 3.89, 39.29], [-7.27, 6.78, 38.45], [-4.7, 1.0, 38.45], [-4.7, 5.79, 37.48], [-7.27, 1.99, 37.48], [-7.27, 4.82, 36.58], [-4.7, 2.95, 36.58], [-5.99, 0.1, 35.65], [-8.56, 0.1, 35.65], [-7.27, 2.95, 34.72], [-4.7, 4.82, 34.72], [-4.7, 1.99, 33.79], [-7.27, 5.78, 33.79], [-7.27, 1.03, 32.86], [-4.7, 6.74, 32.86], [-5.99, 3.87, 31.94], [-8.55, 3.88, 31.91], [-7.26, 6.73, 31.01], [-4.71, 1.06, 30.98], [-4.7, 5.72, 30.14], [-7.28, 2.08, 30.05], [-7.19, 4.73, 28.93], [-4.59, 2.98, 28.85], [-5.97, 0.08, 28.45], [-8.55, 0.1, 28.49], [-8.04, 2.4, 27.16], [-4.87, 5.25, 27.34]], "largest_force_eV_per_A": 0.038}, "notes_on_the_results": {"warnings": ["The slab of RbErO₂ carries a field, by which its levels are put 0.66 eV lower at the interface than in its middle. The values are less sure for that."]}, "run_times": ["structure search with the learned potential PET-MAD and D3 (160 atoms): 368 s on 16 vCPUs (AMD EPYC).", "r²SCAN+rVV10 potentials and edges of a bulk crystal in our DFT code (4 atoms): 5 s on 16 vCPUs (AMD EPYC).", "HSE06 band edges of a bulk crystal in our DFT code (4 atoms): 30 s on 16 vCPUs (Intel Xeon).", "r²SCAN+rVV10 relaxation of a slab in our DFT code, 2 runs (160 atoms): 6,229 to 8,523 s each on 16 vCPUs (Intel Xeon).", "r²SCAN+rVV10 single point of a slab in our DFT code (160 atoms): 2,251 s on 60 vCPUs (Intel Xeon).", "r²SCAN+rVV10 relaxation of a slab in our DFT code, 6 runs (64 to 160 atoms): 68 to 1,405 s each on 16 vCPUs (AMD EPYC, Intel Xeon).", "r²SCAN+rVV10 single point of a slab in our DFT code, 4 runs (64 to 96 atoms): 103 to 180 s each on 16 vCPUs (Intel Xeon).", "r²SCAN+rVV10 single point of a slab in our DFT code, 2 runs (160 atoms): 517 to 622 s each on 60 vCPUs (AMD EPYC, Intel Xeon).", "r²SCAN+rVV10 single point of a slab in our DFT code, with no result as it stopped with an error, 2 runs: 1,930 to 2,051 s each on 16 vCPUs (Intel Xeon)."]}